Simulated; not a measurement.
{"material": "R-3m Bi₂Se₃(0001) on P-3m1 SnSe₂(0001)", "family": "junctions of semiconductors and insulators", "design": {"substrate": "SnSe2", "film": "Bi2Se3", "fit": 1}, "method": "One abrupt interface between two stoichiometric slabs in vacuum, at 0 K, with the film strained to the substrate. Indices are on the axes of each space group's standard setting. Each crystal was relaxed beforehand in r²SCAN+rVV10 in VASP. The learned potential PET-MAD ranked its faces and endings, and with D3 chose the arrangement, and but for magnetic metals and some other magnets set the film's thinning and inner displacements and each slab's far face, which DFT holds as they are. r²SCAN+rVV10 in our DFT code (PAW, 480 eV, dipole correction) relaxed up to 6 Å on each side of the interface, and the same atoms of each slab alone, for up to three pairs of endings. The values are those of the pair with the highest work of separation less the cost of its two cuts, which is the potential's less what the bare slabs gain in DFT. Band edges are those of the unstrained bulk crystals in HSE06, plus any spin–orbit shift, lined up by the atoms' potentials in each slab's middle, and followed to the interface along any field there. The spin–orbit shifts of Bi₂Se₃ are HSE06's own, on that build. They're how far the whole zone's edges move, against the mean potential, when the coupling is turned on. The spin–orbit shifts of SnSe₂ are from r²SCAN in VASP.", "check_against_measurements": {"summary": "The valence offsets were compared with published measurements on 103 pairs, whatever face was measured, and the conduction offsets on 40, many of them derived from measured gaps. They were 0.91 and 0.93 eV off (root mean square). Half of the valence offsets were within 0.38 eV, but 19 missed by over 1 eV, and the worst by 3.9 eV. Sorted afterwards, those with a face that is said to be made neutral by a partly filled plane, or with a warning of a field, did no better than predicting no change, and those with a gap of over 6 eV were about 1.2 eV off. The work and the dipole are unchecked. About a fifth of the library was added after this comparison: most of its magnets, ordered alloys and semimetals, every crystal of over 24 atoms, and those with Pr, Nd or a noble gas.", "properties": {"valence offset": {"bar": "missed, with a mean error in a change of 0.92 eV, against a bar of 0.35 and 1.76 for predicting no change", "least_change_taken_as_resolved": "0.95 eV"}, "conduction offset": {"bar": "missed, with a mean error in a change of 0.70 eV, against a bar of 0.35 and 1.42 for predicting no change", "least_change_taken_as_resolved": "0.95 eV"}}}, "known_limit": "Our DFT code often warns that a k-mesh, which is shifted off Γ, lacks the crystal's symmetry. For 107 bulk crystals with that warning, the HSE06 gaps were within 0.1 eV of VASP's. Its effect on the slabs is untested.", "warnings": ["Nothing tests how far the two crystals would react in time, or whether this interface could be grown. Other faces, endings or oxygen contents can give very different values."], "caution": "Some of these results are doubtful; see the notes after them.", "substrate": {"formula": "SnSe2", "space_group": "P-3m1", "lattice_lengths_A": [3.835, 3.835, 6.22], "face": "(0001)", "cells_in_the_ending": 1, "outer_planes_before_relaxing": "Se, Sn at 1.6 Å", "on_the_relaxed_bare_face": "each element's outermost atom lies at a depth of 0.0 Å for Se and 1.6 Å for Sn", "hse06_gap_eV": 1.25, "r2scan_rvv10_gap_without_spin_orbit_coupling_eV": 0.89, "spin_orbit_coupling_included": true, "bare_ionisation_energy_eV": 6.46, "bare_electron_affinity_eV": 5.21}, "film": {"formula": "Bi2Se3", "space_group": "R-3m", "lattice_lengths_A": [4.148, 4.148, 29.205], "face": "(0001)", "cells_in_the_ending": 1, "outer_planes_before_relaxing": "Se, Bi at 1.6 Å", "on_the_relaxed_bare_face": "each element's outermost atom lies at a depth of 0.0 Å for Se and 1.4 Å for Bi", "note": "The lattice lengths are the unstrained crystal's, and the bare levels the strained film's.", "hse06_gap_eV": null, "r2scan_rvv10_gap_without_spin_orbit_coupling_eV": 0.57, "spin_orbit_coupling_included": true, "bare_ionisation_energy_eV": null, "bare_electron_affinity_eV": null}, "fit": "7 cells of Bi₂Se₃(0001) on 9 of SnSe₂(0001), with [1-540] along [11-20], in 114.6 Å² and 213 atoms; the film is strained by +4.8% and +4.8% in the plane and −5.4% along its normal", "values": {"valence_offset_eV": null, "conduction_offset_eV": null, "work_of_separation_J_per_m2": 0.22, "shortest_distance_across_A": 3.42, "interface_dipole_eV": -0.01, "alignment": null}, "standard_errors": {}, "definitions": {"valence_offset_eV": "The film's valence edge less the substrate's.", "conduction_offset_eV": "The film's conduction edge less the substrate's.", "work_of_separation_J_per_m2": "The energy to part the interface into two relaxed slabs, with the film still strained.", "shortest_distance_across_A": "The shortest distance between an atom of the substrate and one of the film.", "interface_dipole_eV": "How far joining raises the film's levels against the substrate's, from where a common vacuum level puts them."}, "search": ["the learned potential PET-MAD, with D3's dispersion, relaxed 32 placings, and has a work of separation of 0.23 J/m² for this one", "SnSe₂ ends, before relaxing and in one cell of its face, in Se, Sn at 1.6 Å", "Bi₂Se₃ ends, before relaxing and in one cell of its face, in Se, Bi at 1.6 Å"], "other_endings": [], "bonding": "shortest distance across 3.42 Å (Se–Se, the film's atom first); contacts within 1.17 times their covalent radii and 0.7 Å of both atoms' shortest: none", "structure": {"cell_A": [[11.504, 0.0, 0.0], [-5.752, 9.962, 0.0], [0.0, 0.0, 64.0]], "symbols": "Se Sn Se Se Sn Se Se Sn Se Se Sn Se Se Sn Se Se Sn Se Se Sn Se Se Sn Se Se Sn Se Se Sn Se Se Sn Se Se Sn Se Se Sn Se Se Sn Se Se Sn Se Se Sn Se Se Sn Se Se Sn Se Se Sn Se Se Sn Se Se Sn Se Se Sn Se Se Sn Se Se Sn Se Se Sn Se Se Sn Se Se Sn Se Se Sn Se Se Sn Se Se Sn Se Se Sn Se Se Sn Se Se Sn Se Se Sn Se Se Sn Se Se Sn Se Se Bi Se Bi Se Se Bi Se Bi Se Se Bi Se Bi Se Se Bi Se Bi Se Se Bi Se Bi Se Se Bi Se Bi Se Se Bi Se Bi Se Se Bi Se Bi Se Se Bi Se Bi Se Se Bi Se Bi Se Se Bi Se Bi Se Se Bi Se Bi Se Se Bi Se Bi Se Se Bi Se Bi Se Se Bi Se Bi Se Se Bi Se Bi Se Se Bi Se Bi Se Se Bi Se Bi Se Se Bi Se Bi Se Se Bi Se Bi Se Se Bi Se Bi Se", "substrate_atoms": 108, "positions_from_the_learned_potential_A": [[1.92, 1.11, 7.06], [0.01, 0.0, 8.63], [0.0, 2.22, 10.2], [1.92, 1.11, 13.23], [0.0, 0.0, 14.81], [0.0, 2.21, 16.38], [1.92, 1.11, 19.45], [0.0, 0.0, 21.03], [0.0, 2.21, 22.6], [1.9, 1.12, 25.64], [11.5, 0.01, 27.22], [-0.04, 2.23, 28.79], [0.01, 4.43, 7.06], [-1.91, 3.32, 8.63], [-1.91, 5.54, 10.2], [0.0, 4.43, 13.23], [-1.92, 3.32, 14.81], [-1.92, 5.53, 16.38], [0.0, 4.43, 19.45], [-1.92, 3.32, 21.03], [-1.92, 5.53, 22.6], [-0.02, 4.41, 25.61], [9.57, 3.33, 27.2], [-1.93, 5.58, 28.72], [-1.91, 7.75, 7.06], [-3.83, 6.64, 8.63], [-3.83, 8.86, 10.2], [-1.92, 7.75, 13.23], [-3.83, 6.64, 14.81], [-3.83, 8.86, 16.38], [-1.92, 7.75, 19.45], [-3.83, 6.64, 21.03], [-3.83, 8.86, 22.6], [-1.93, 7.78, 25.6], [-3.84, 6.66, 27.18], [-3.81, 8.89, 28.78], [5.76, 1.11, 7.06], [3.84, 0.0, 8.63], [3.84, 2.22, 10.2], [5.75, 1.11, 13.23], [3.83, -0.0, 14.81], [3.83, 2.21, 16.38], [5.75, 1.11, 19.45], [3.83, -0.0, 21.03], [3.83, 2.21, 22.6], [5.75, 1.13, 25.65], [3.84, 0.01, 27.2], [3.83, 2.21, 28.81], [3.84, 4.43, 7.06], [1.93, 3.32, 8.63], [1.92, 5.54, 10.2], [3.83, 4.43, 13.23], [1.92, 3.32, 14.81], [1.92, 5.53, 16.38], [3.83, 4.43, 19.45], [1.92, 3.32, 21.03], [1.92, 5.53, 22.6], [3.84, 4.43, 25.66], [1.91, 3.31, 27.21], [1.87, 5.51, 28.75], [1.92, 7.75, 7.06], [0.01, 6.64, 8.63], [0.0, 8.86, 10.2], [1.92, 7.75, 13.23], [0.0, 6.64, 14.81], [0.0, 8.86, 16.38], [1.92, 7.75, 19.45], [0.0, 6.64, 21.03], [0.0, 8.86, 22.6], [1.94, 7.75, 25.61], [-0.0, 6.64, 27.12], [0.03, 8.82, 28.73], [9.59, 1.11, 7.06], [7.68, 0.0, 8.63], [7.67, 2.22, 10.2], [9.59, 1.11, 13.23], [7.67, -0.0, 14.81], [7.67, 2.21, 16.38], [9.59, 1.11, 19.45], [7.67, -0.0, 21.03], [7.67, 2.21, 22.6], [9.58, 1.1, 25.64], [1.92, 9.96, 27.2], [7.67, 2.22, 28.8], [7.68, 4.43, 7.06], [5.76, 3.32, 8.63], [5.76, 5.54, 10.2], [7.67, 4.43, 13.23], [5.75, 3.32, 14.81], [5.75, 5.53, 16.38], [7.67, 4.43, 19.45], [5.75, 3.32, 21.03], [5.75, 5.53, 22.6], [7.64, 4.42, 25.64], [5.75, 3.33, 27.25], [5.75, 5.56, 28.8], [5.76, 7.75, 7.06], [3.84, 6.64, 8.63], [3.84, 8.86, 10.2], [5.75, 7.75, 13.23], [3.83, 6.64, 14.81], [3.83, 8.86, 16.38], [5.75, 7.75, 19.45], [3.83, 6.64, 21.03], [3.83, 8.86, 22.6], [5.74, 7.76, 25.64], [3.83, 6.63, 27.22], [3.83, 8.83, 28.79], [1.7, 8.74, 56.94], [6.63, 1.14, 55.52], [9.1, 0.67, 53.66], [8.28, 3.04, 51.83], [6.63, 1.14, 50.38], [9.1, 0.66, 47.77], [8.27, 3.04, 46.32], [6.63, 1.14, 44.47], [9.1, 0.67, 42.62], [8.27, 3.03, 41.17], [6.63, 1.14, 38.56], [9.1, 0.66, 37.11], [8.27, 3.03, 35.28], [6.63, 1.16, 33.41], [9.11, 0.68, 31.98], [-2.41, 7.31, 56.94], [-3.23, 9.68, 55.52], [-0.76, 9.21, 53.66], [4.17, 1.61, 51.83], [-3.23, 9.68, 50.38], [-0.76, 9.2, 47.77], [4.16, 1.61, 46.32], [-3.23, 9.68, 44.47], [-0.76, 9.2, 42.62], [4.17, 1.61, 41.17], [-3.23, 9.68, 38.56], [-0.77, 9.2, 37.11], [4.17, 1.63, 35.27], [-3.24, 9.68, 33.43], [-0.81, 9.23, 32.02], [0.88, 4.47, 56.94], [0.05, 6.84, 55.52], [2.52, 6.36, 53.66], [1.7, 8.73, 51.83], [0.06, 6.83, 50.38], [2.52, 6.35, 47.77], [1.7, 8.73, 46.32], [0.06, 6.83, 44.47], [2.52, 6.36, 42.62], [1.7, 8.73, 41.17], [0.06, 6.83, 38.56], [2.52, 6.36, 37.11], [1.69, 8.73, 35.28], [0.07, 6.84, 33.43], [2.56, 6.41, 32.0], [4.98, 5.89, 56.94], [4.16, 8.26, 55.52], [6.63, 7.78, 53.66], [0.06, 0.19, 51.83], [4.17, 8.25, 50.38], [6.63, 7.78, 47.77], [0.06, 0.19, 46.32], [4.17, 8.25, 44.47], [6.63, 7.78, 42.62], [0.06, 0.19, 41.17], [4.17, 8.25, 38.56], [6.63, 7.78, 37.11], [0.06, 0.19, 35.32], [4.17, 8.27, 33.43], [6.62, 7.77, 31.99], [8.27, 3.04, 56.94], [7.45, 5.41, 55.52], [-1.59, 4.94, 53.66], [-2.41, 7.31, 51.83], [7.45, 5.41, 50.38], [-1.59, 4.93, 47.77], [-2.41, 7.3, 46.32], [7.45, 5.41, 44.47], [-1.58, 4.93, 42.62], [-2.41, 7.3, 41.17], [7.45, 5.41, 38.56], [-1.59, 4.93, 37.11], [-2.4, 7.3, 35.28], [7.45, 5.4, 33.42], [-1.55, 4.89, 32.03], [0.05, 0.2, 56.94], [-0.77, 2.57, 55.52], [1.7, 2.09, 53.66], [0.88, 4.46, 51.83], [-0.76, 2.56, 50.38], [1.7, 2.09, 47.77], [0.88, 4.46, 46.32], [-0.76, 2.56, 44.47], [1.7, 2.09, 42.62], [0.88, 4.46, 41.17], [-0.76, 2.56, 38.56], [1.7, 2.09, 37.11], [0.9, 4.47, 35.28], [-0.75, 2.55, 33.44], [1.71, 2.09, 31.98], [4.16, 1.62, 56.94], [3.34, 3.99, 55.52], [5.81, 3.51, 53.66], [4.99, 5.88, 51.83], [3.34, 3.98, 50.38], [5.81, 3.51, 47.77], [4.99, 5.88, 46.32], [3.34, 3.98, 44.47], [5.81, 3.51, 42.62], [4.99, 5.88, 41.17], [3.34, 3.98, 38.56], [5.81, 3.51, 37.11], [5.0, 5.87, 35.28], [3.36, 3.99, 33.4], [5.82, 3.51, 31.95]], "relaxed_positions_A": [[1.92, 1.11, 7.06], [0.01, 0.0, 8.63], [0.0, 2.22, 10.2], [1.92, 1.11, 13.23], [0.0, 0.0, 14.81], [0.0, 2.21, 16.38], [1.92, 1.11, 19.45], [0.0, 0.0, 21.03], [0.0, 2.21, 22.6], [1.9, 1.12, 25.64], [11.5, 0.01, 27.23], [-0.04, 2.23, 28.79], [0.01, 4.43, 7.06], [-1.91, 3.32, 8.63], [-1.91, 5.54, 10.2], [0.0, 4.43, 13.23], [-1.92, 3.32, 14.81], [-1.92, 5.53, 16.38], [0.0, 4.43, 19.45], [-1.92, 3.32, 21.03], [-1.92, 5.53, 22.6], [-0.01, 4.4, 25.6], [9.57, 3.33, 27.2], [-1.93, 5.58, 28.72], [-1.91, 7.75, 7.06], [-3.83, 6.64, 8.63], [-3.83, 8.86, 10.2], [-1.92, 7.75, 13.23], [-3.83, 6.64, 14.81], [-3.83, 8.86, 16.38], [-1.92, 7.75, 19.45], [-3.83, 6.64, 21.03], [-3.83, 8.86, 22.6], [-1.93, 7.78, 25.59], [-3.84, 6.66, 27.18], [-3.81, 8.88, 28.77], [5.76, 1.11, 7.06], [3.84, 0.0, 8.63], [3.84, 2.22, 10.2], [5.75, 1.11, 13.23], [3.83, 0.0, 14.81], [3.83, 2.21, 16.38], [5.75, 1.11, 19.45], [3.83, 0.0, 21.03], [3.83, 2.21, 22.6], [5.75, 1.13, 25.64], [3.84, 0.01, 27.19], [3.83, 2.21, 28.8], [3.84, 4.43, 7.06], [1.93, 3.32, 8.63], [1.92, 5.54, 10.2], [3.83, 4.43, 13.23], [1.92, 3.32, 14.81], [1.92, 5.53, 16.38], [3.83, 4.43, 19.45], [1.92, 3.32, 21.03], [1.92, 5.53, 22.6], [3.84, 4.42, 25.65], [1.91, 3.32, 27.21], [1.87, 5.52, 28.74], [1.92, 7.75, 7.06], [0.01, 6.64, 8.63], [0.0, 8.86, 10.2], [1.92, 7.75, 13.23], [0.0, 6.64, 14.81], [0.0, 8.86, 16.38], [1.92, 7.75, 19.45], [0.0, 6.64, 21.03], [0.0, 8.86, 22.6], [1.95, 7.75, 25.6], [-0.01, 6.64, 27.11], [0.03, 8.82, 28.73], [9.59, 1.11, 7.06], [7.68, 0.0, 8.63], [7.67, 2.22, 10.2], [9.59, 1.11, 13.23], [7.67, 0.0, 14.81], [7.67, 2.21, 16.38], [9.59, 1.11, 19.45], [7.67, 0.0, 21.03], [7.67, 2.21, 22.6], [9.58, 1.1, 25.64], [1.92, 9.96, 27.2], [7.67, 2.22, 28.8], [7.68, 4.43, 7.06], [5.76, 3.32, 8.63], [5.76, 5.54, 10.2], [7.67, 4.43, 13.23], [5.75, 3.32, 14.81], [5.75, 5.53, 16.38], [7.67, 4.43, 19.45], [5.75, 3.32, 21.03], [5.75, 5.53, 22.6], [7.64, 4.42, 25.64], [5.75, 3.33, 27.25], [5.75, 5.56, 28.8], [5.76, 7.75, 7.06], [3.84, 6.64, 8.63], [3.84, 8.86, 10.2], [5.75, 7.75, 13.23], [3.83, 6.64, 14.81], [3.83, 8.86, 16.38], [5.75, 7.75, 19.45], [3.83, 6.64, 21.03], [3.83, 8.86, 22.6], [5.75, 7.76, 25.64], [3.83, 6.64, 27.21], [3.83, 8.84, 28.79], [1.7, 8.74, 57.0], [6.63, 1.15, 55.58], [9.1, 0.67, 53.71], [8.28, 3.04, 51.89], [6.64, 1.14, 50.44], [9.1, 0.67, 47.83], [8.28, 3.04, 46.38], [6.64, 1.14, 44.53], [9.1, 0.67, 42.68], [8.28, 3.04, 41.23], [6.64, 1.14, 38.62], [9.1, 0.67, 37.17], [8.27, 3.03, 35.31], [6.63, 1.16, 33.45], [9.11, 0.67, 32.01], [-2.41, 7.32, 57.0], [-3.23, 9.69, 55.58], [-0.76, 9.21, 53.71], [4.17, 1.62, 51.89], [-3.22, 9.68, 50.44], [-0.76, 9.21, 47.83], [4.17, 1.62, 46.38], [-3.22, 9.68, 44.53], [-0.76, 9.21, 42.68], [4.17, 1.62, 41.23], [-3.22, 9.68, 38.62], [-0.76, 9.21, 37.17], [4.17, 1.63, 35.3], [-3.24, 9.68, 33.47], [-0.8, 9.22, 32.04], [0.88, 4.47, 57.0], [0.06, 6.84, 55.58], [2.53, 6.37, 53.71], [1.71, 8.73, 51.89], [0.06, 6.83, 50.44], [2.53, 6.36, 47.83], [1.71, 8.73, 46.38], [0.06, 6.83, 44.53], [2.53, 6.36, 42.68], [1.71, 8.73, 41.23], [0.06, 6.83, 38.62], [2.53, 6.36, 37.17], [1.69, 8.74, 35.31], [0.07, 6.84, 33.48], [2.55, 6.4, 32.03], [4.99, 5.9, 57.0], [4.17, 8.27, 55.58], [6.64, 7.79, 53.71], [0.06, 0.2, 51.89], [4.17, 8.26, 50.44], [6.64, 7.78, 47.83], [0.06, 0.19, 46.38], [4.17, 8.26, 44.53], [6.64, 7.79, 42.68], [0.06, 0.19, 41.23], [4.17, 8.26, 38.62], [6.64, 7.78, 37.17], [0.07, 0.19, 35.34], [4.17, 8.27, 33.47], [6.62, 7.77, 32.02], [8.28, 3.05, 57.0], [7.45, 5.42, 55.58], [-1.58, 4.94, 53.71], [-2.4, 7.31, 51.89], [7.46, 5.41, 50.44], [-1.58, 4.94, 47.83], [-2.4, 7.31, 46.38], [7.46, 5.41, 44.53], [-1.58, 4.94, 42.68], [-2.4, 7.31, 41.23], [7.46, 5.41, 38.62], [-1.58, 4.94, 37.17], [-2.4, 7.3, 35.3], [7.44, 5.4, 33.46], [-1.56, 4.9, 32.05], [0.06, 0.2, 57.0], [-0.76, 2.57, 55.58], [1.71, 2.1, 53.71], [0.89, 4.47, 51.89], [-0.76, 2.56, 50.44], [1.71, 2.09, 47.83], [0.88, 4.46, 46.38], [-0.76, 2.56, 44.53], [1.71, 2.09, 42.68], [0.89, 4.46, 41.23], [-0.76, 2.56, 38.62], [1.71, 2.09, 37.17], [0.9, 4.47, 35.3], [-0.75, 2.55, 33.47], [1.71, 2.09, 32.01], [4.17, 1.63, 57.0], [3.35, 4.0, 55.58], [5.81, 3.52, 53.71], [4.99, 5.89, 51.89], [3.35, 3.99, 50.44], [5.81, 3.51, 47.83], [4.99, 5.89, 46.38], [3.35, 3.99, 44.53], [5.82, 3.52, 42.68], [4.99, 5.89, 41.23], [3.35, 3.99, 38.62], [5.81, 3.51, 37.17], [5.01, 5.87, 35.3], [3.36, 3.99, 33.45], [5.81, 3.51, 31.99]], "largest_force_eV_per_A": 0.027}, "notes_on_the_results": {"warnings": ["Over the whole zone, and with spin–orbit coupling, HSE06 leaves Bi₂Se₃ next to no gap, so it has no band edges to line up."], "why_null": "Values of hse06_gap_eV, bare_ionisation_energy_eV, bare_electron_affinity_eV, valence_offset_eV, conduction_offset_eV and alignment that aren't known to be sound are left out."}, "run_times": ["structure search with the learned potential PET-MAD and D3 (213 atoms): 322 s on 16 vCPUs (AMD EPYC).", "r²SCAN+rVV10 potentials and edges of a bulk crystal in our DFT code, 2 runs (3 to 5 atoms): 5 to 10 s each on 16 vCPUs (Intel Xeon).", "HSE06 band edges of a bulk crystal in our DFT code, 2 runs (3 to 5 atoms): 6 to 9 s each on 16 vCPUs (AMD EPYC).", "r²SCAN+rVV10 relaxation of a slab in our DFT code, 3 runs (105 to 213 atoms): 79 to 506 s each on 16 vCPUs (AMD EPYC).", "r²SCAN+rVV10 single point of a slab in our DFT code, 3 runs (105 to 213 atoms): 35 to 314 s each on 16 vCPUs (AMD EPYC).", "HSE06 band edges of SnSe₂, at listed points and over the zone, in our DFT code (3 atoms): 13 s on 16 vCPUs (AMD EPYC).", "HSE06 band edges of Bi₂Se₃, at listed points and over the zone, in our DFT code (5 atoms): 15 s on 16 vCPUs (AMD EPYC).", "HSE06 band edges of Bi₂Se₃ over the zone, without and with spin–orbit coupling, each started from r²SCAN, in our DFT code (5 atoms): 351 s on 16 vCPUs (Intel Xeon)."]}